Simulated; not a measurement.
{"formula": "Ba4SrIr3O12", "space_group": "C2/m", "property": "magnetic ground state among collinear orders", "method": {"name": "r²SCAN", "program": "The DFT code, and the DFT code for spin–orbit coupling, in r²SCAN's locally collinear form", "known_error": "On oxides and halides that come out as metals without a U in our tests, it told rightly whether a magnet has a net moment or is an antiferromagnet in 25 of 44, and gave moments to 32 of 38 that have no magnetic order. Its competing phases and elements may have used any of our builds. Put on one zero, their energies agreed within 0.13 meV per atom in nine of ten, but about one magnetic run in fifty ended in another state."}, "notes": ["The moments are spins alone, and a site's is that within a sphere whose radius is about 0.4 of its atom's shortest bond. That holds only a third to three quarters of a 4d or 5d ion's spin.", "A label such as Ir2 counts that element's sites, in the structure's order.", "The values with spin–orbit coupling rest on a further run, with no atom moved and the spins started along c. All the others leave it out.", "Without a U, r²SCAN can turn an insulating oxide or halide with moments into a metal.", "The magnetic orders were compared without spin–orbit coupling, which is strong on Ir, and can change which is lowest.", "r²SCAN can give a metal moments that are too large, or that the real one lacks, and can choose the wrong order."], "caution": "Some of these results are doubtful; see the notes after them.", "structure": {"cell": {"a": 10.307, "b": 5.952, "c": 10.828, "beta": 112.51}, "sites": [["Ba", "4i", 0.1288, 0, 0.3869], ["Ba", "4i", 0.2741, 0, 0.8498], ["Sr", "2a", 0, 0, 0], ["Ir", "2d", 0, 0.5, 0.5], ["Ir", "4i", 0.4344, 0, 0.2467], ["O", "4i", 0.2525, 0, 0.1097], ["O", "4i", 0.373, 0, 0.603], ["O", "8j", 0.0049, 0.267, 0.841], ["O", "8j", 0.1147, 0.2682, 0.6364]], "relaxed_in": "r²SCAN", "starting_structure": "a guess, made by putting other elements into another crystal's structure, and relaxing or resizing it with learned potentials"}, "values": {"magnetic_order": "antiferromagnetic", "kind_of_order_is_decided_in_this_method": true, "net_moment_μB_per_formula_unit": 0.0, "site_moments_μB": {"Ir2": [0.68, -0.68], "O1": [0.17, -0.17], "O2": [0.08, -0.08], "O3": [0.12, -0.12], "O4": [0.06, -0.06]}, "with_spin_orbit": {"sizes_of_spin_moments_μB": {"Ir": {"from": 0.0, "to": 0.64}, "O": {"from": 0.06, "to": 0.16}}}, "without_it_on_the_same_k_points": {"sizes_of_spin_moments_μB": {"Ir": {"from": 0.0, "to": 0.69}, "O": {"from": 0.06, "to": 0.18}}}, "list_of_orders": [{"order": "the ground state's order (spins opposed in all of the Ir2–Ir2 pairs at 5.08 Å, none at 5.93 Å, all at 5.96 Å, none at 6.00 Å and all at 6.02 Å)", "energy_meV_per_magnetic_atom": -10.0}, {"order": "spins opposed in all of the Ir2–Ir2 pairs at 5.08 Å, none at 5.93 Å, none at 5.96 Å, all at 6.00 Å and all at 6.02 Å", "energy_meV_per_magnetic_atom": -8.4}, {"order": "parallel spins (0.5 μB on Ir)", "energy_meV_per_magnetic_atom": 0}, {"order": "spins opposed in none of the Ir2–Ir2 pairs at 5.08 Å, all at 5.93 Å, half at 5.96 Å, all at 6.00 Å and half at 6.02 Å (0.5 μB on Ir)", "energy_meV_per_magnetic_atom": 4.3}]}, "ground_state": {"method": "r²SCAN", "program": "The DFT code, and the DFT code for spin–orbit coupling, in r²SCAN's locally collinear form", "energy_above_hull_meV_per_atom": 5}, "notes_on_the_results": {"notes": ["By their coarse meshes of k-points, the list's energies can be several meV off.", "Spins are opposed in all of the Ir2–Ir2 pairs at 5.12 Å and in 2/3 at 5.95 Å.", "This is the lowest state found from 13 collinear starts. The list's distances and energies, per magnetic atom, are from rougher runs with fewer k-points, on the structure relaxed from parallel spins. With the two compared states relaxed and with the full k-points, this state lies 26 meV per magnetic atom below parallel spins. The list leaves out further states, from +4.9 up. The atoms that count as magnetic here are 2/3 of the Ir.", "The ground state's Fermi level lies about 0.3 eV below a gap of about 0.3 eV, with 6 holes between them for every 40 atoms.", "Spin–orbit coupling takes the ground state's density of states at the Fermi level from 0.34 to 0.46 per eV per atom. The states vary steeply with energy near the Fermi level, so their average can be far from the density at that level itself.", "The spins' common axis was held where it started, and another may be lower in energy.", "With spin–orbit coupling, Ir's spin density can point many ways within each atom, and r²SCAN has no unique form for that. The run with it takes the locally collinear form, which follows the spin's direction at each point. The gap and Ir's spin can depend strongly on that choice, and on the code. The projected form, which is the DFT code's default and takes only the spin along one axis, tends to give narrower gaps, and the multicollinear form wider ones. None is known to be the most accurate.", "The integral of the spin density's size, whatever its direction, is 3.43 μB per formula unit with the coupling and 3.66 without it."]}}